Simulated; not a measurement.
{"what": "Reduction of Au(III) with 2 × chloride, at a net charge of 0, to Au(I), with no proton", "ligand": {"name": "chloride", "as_a_neutral_molecule": "HCl", "SMILES_without_its_movable_protons,_and_with_its_donors_numbered": "[Cl-:1]"}, "about": "An equilibrium in water at 25 °C and infinite dilution, of the sort that decides what wet etches, cleans and polishes dissolve and keep in solution. A complex here has one central atom, and is given in its lowest form found, with whatever number of bound waters that has. Ions and ligands are crossed to fill series, so many of these species would really precipitate, polymerise or react further, or form too slowly to be seen, and none of that is considered.", "series": ["Reduction of M(III) with 2 × chloride, at a net charge of 0, to M(I), with no proton", "Reduction of Au(III) with 2 × L, at a net charge of 0, to Au(I), with no proton", "Reduction of Au(III) with n × chloride, at a net charge of +2 − n, to Au(I), with no proton", "Reduction of Au(III) with 2 × chloride, at a net charge of q, to Au(I), with no proton"], "method": "The learned potential OrbMol-v2, with a cheap continuum and corrections from DFT, searched the number of bound waters, the donors, the protons' places, the shape and the conformation. The lowest forms were then relaxed in B3LYP-D4 by PySCF, in C-PCM water with SMD's radii, with def2-SVP on H to F, def2-TZVP on heavier atoms (less the main groups' f functions), and diffuse functions on N, chalcogens and halogens.", "no_result": "No stable form of Au(I) with 2 × chloride, at a net charge of −2, was found. As DFT relaxed it: in 4 attempts, a ligand came off the centre. That doesn't show that there is none.", "run_times": ["a search by a learned potential (OrbMol-v2, with a cheap continuum), with single points by B3LYP-D4 in C-PCM water in PySCF, 3 runs (3 to 8 atoms): 18 to 63 s each on 8 vCPUs (AMD EPYC).", "relaxation of the likeliest forms by B3LYP-D4 in C-PCM water, in PySCF, 3 runs (3 to 8 atoms): 17 to 153 s each on 4 vCPUs (AMD EPYC).", "a search by a learned potential (OrbMol-v2, with a cheap continuum), with single points and forces by B3LYP-D4 in C-PCM water in PySCF, 2 runs (5 to 8 atoms): 65 to 66 s each on 8 vCPUs (AMD EPYC).", "vibrations by B3LYP-D4 in C-PCM water, in PySCF, 3 runs (2 to 8 atoms): 5 to 256 s each on 4 vCPUs (AMD EPYC, Intel Xeon).", "def2-TZVPD single points in PySCF, in four functionals in SMD water, and in ωB97M-V also in C-PCM and a vacuum, 6 runs (2 to 8 atoms): 5 to 210 s each on 4 vCPUs (AMD EPYC, Intel Xeon).", "a search of outer waters by a learned potential (OrbMol-v2, with a cheap continuum) (44 atoms): 572 s on 32 vCPUs (AMD EPYC).", "relaxation with outer waters by B3LYP-D4 in C-PCM water, in PySCF (44 atoms): 485 s on 16 vCPUs (AMD EPYC).", "vibrations with outer waters by B3LYP-D4 in C-PCM water, in PySCF (44 atoms): 2,246 s on 32 vCPUs (Intel Xeon).", "def2-TZVPD single points in PySCF, in three functionals in SMD water (44 atoms): 1,096 s on 16 vCPUs (AMD EPYC).", "relaxation by B3LYP-D4 in C-PCM water, in PySCF (2 atoms): 17 s on 4 vCPUs (AMD EPYC)."]}